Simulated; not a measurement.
{"formula": "Sr3Sc2IrO9", "space_group": "P-3m1", "property": "magnetic ordering temperature, exchange couplings and magnons", "method": {"name": "r²SCAN linear response, with a classical Monte Carlo", "program": "The DFT code and UppASD 6.0.2", "known_error": "On insulators it came within a fifth of the measured ordering temperature for 10 of 16 in our first test, but within a quarter for only 3 of 11 in a second, where it gave 0.5 to 5 times the measured one."}, "notes": ["These values belong to the calculated collinear order, which may well not be the real one, and another order would have others.", "The spins are turned slightly, with all the electrons free to relax, and the energy is mapped on E = −Σ J e·e over pairs of unit vectors, so a positive J favours parallel spins.", "The response is on a k-mesh of 80 points, with 312 empty bands and a smearing of 0.05 eV.", "The model leaves out anisotropy, which can hold a collinear order against a small gain.", "The Curie–Weiss temperature is much rougher than an ordering temperature, and can have the wrong sign where couplings compete.", "A coupling's neighbours are the number of such pairs that an atom of its first site has, on average.", "With the same couplings, quantum spins S would have mean-field and Curie–Weiss temperatures (S + 1)/S times as large as these classical ones.", "An element's sites are numbered as they come in the structure.", "The values leave out spin–orbit coupling.", "The remaining notes are on the crystal's structure and ground state.", "With spin–orbit coupling a gap in r²SCAN is usually too narrow, so it needn't be nearer the real one than the gap without.", "The magnetic orders were compared without spin–orbit coupling, which is strong on Ir, and can change which is lowest.", "r²SCAN can choose the wrong magnetic order, or give one to a crystal that really has none."], "caution": "Some of these results are doubtful; see the notes after them.", "structure": {"cell": {"a": 5.705, "c": 6.979}, "sites": [["Sr", "1a", 0, 0, 0], ["Sr", "2d", "1/3", "2/3", 0.3161], ["Sc", "2d", "1/3", "2/3", 0.8386], ["Ir", "1b", 0, 0, 0.5], ["O", "3e", 0.5, 0, 0], ["O", "6i", 0.1591, 0.8409, 0.6572]], "relaxed_in": "r²SCAN", "starting_structure": "a guess, made by putting other elements into another crystal's structure, and relaxing or resizing it with learned potentials"}, "values": {"neel_temperature_K": null, "mean_field_temperature_K": null, "curie_weiss_temperature_K": -323, "model_keeps_the_order": false, "magnon_bandwidth_meV": null, "mean_spins_with_what_they_induce_μB": {"Ir": 2.82}, "chief_couplings": [{"pair": "Ir–Ir", "distance_Å": 5.7, "neighbours": 2, "spins": "parallel", "J_meV": -18.1}, {"pair": "Ir–Ir", "distance_Å": 5.7, "neighbours": 4, "spins": "opposed", "J_meV": -11.0}, {"pair": "Ir–Ir", "distance_Å": 9.01, "neighbours": 4, "spins": "opposed", "J_meV": -0.46}, {"pair": "Ir–Ir", "distance_Å": 9.01, "neighbours": 8, "spins": "half opposed", "J_meV": -0.27}, {"pair": "Ir–Ir", "distance_Å": 9.88, "neighbours": 4, "spins": "opposed", "J_meV": -0.34}, {"pair": "Ir–Ir", "distance_Å": 9.88, "neighbours": 2, "spins": "parallel", "J_meV": -0.17}]}, "ground_state": {"method": "r²SCAN", "program": "dft", "energy_above_hull_meV_per_atom": 0, "magnetic_order": "antiferromagnetic"}, "notes_on_the_results": {"notes": ["In this calculation it is an insulator. The moment on O2 (0.16 μB) counts as induced, and not as a spin.", "All of one atom's couplings add up to: Ir +10.5 meV. In such a sum each counts as positive where it favours this order. The model fades them out between 7 and 14 Å, and each sum is of the faded ones, though the chief couplings are given whole. Pairs that the crystal's symmetry relates have different couplings in this order, which no Heisenberg model on a rigid lattice would give. The couplings are therefore averaged, and then add up to: Ir +28.9 meV. In the model, parallel spins lie 56 meV per spin above this order, with the structure held.", "Cooled in UppASD, the model ends in a spiral or canted state, 5.5 meV per spin below this order. That gain is 27.7% of the cooled state's energy. In that state the Ir–Ir pairs at 5.70 Å that are parallel in this order have a mean cosine of −0.50, and the Ir–Ir pairs at 5.70 Å that are opposed in this order have a mean cosine of −0.50. That is for the averaged couplings. With those that were calculated, a small turn lowers this order's energy markedly, so a canted state or another order may lie lower.", "In a classical Monte Carlo (UppASD) the cooled state orders at 60 K, against 155 K in mean field. Since that state isn't the collinear order that was calculated, neither of its temperatures is given as a value. Couplings from small turns may not hold so far from the calculated order, so they suggest only that turning some spins would lower it.", "The remaining notes are on the crystal's structure and ground state.", "Without a U, the gap in r²SCAN of a compound with moments on an open d shell can be several times too narrow."]}, "run_times": {"this_property": ["r²SCAN single point (30 atoms, 36 k-points, spin-polarised, light settings): 10 s on 16 vCPUs (AMD EPYC).", "r²SCAN single point with exchange couplings (30 atoms, 80 k-points, spin-polarised): 6.8 min on 16 vCPUs (AMD EPYC).", "UppASD, classical Heisenberg Monte Carlo temperature scan with the model's ground state (2 spins and 58 couplings per cell, supercells of some thousands of spins): 31 s on 16 vCPUs (AMD EPYC).", "Together these used 2.0 vCPU-hours."]}}